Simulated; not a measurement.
{"material": "Im-3m W(110) on P6₃mc CdS(10-10)", "family": "metals on semiconductors and insulators", "design": {"substrate": "CdS", "film": "W", "fit": 1}, "method": "One abrupt interface between two stoichiometric slabs in vacuum, at 0 K, with the film strained to the substrate. Indices are on the axes of each space group's standard setting. Each crystal was relaxed beforehand in r²SCAN+rVV10 in VASP. The learned potential PET-MAD ranked its faces and endings, and with D3 chose the arrangement, and but for magnetic metals and some other magnets set the film's thinning and inner displacements and each slab's far face, which DFT holds as they are. r²SCAN+rVV10 in our DFT code (PAW, 480 eV, dipole correction) relaxed up to 6 Å on each side of the interface, and the same atoms of each slab alone, for up to three pairs of endings. The values are those of the pair with the highest work of separation less the cost of its two cuts, which is the potential's less what the bare slabs gain in DFT. Band edges are those of the unstrained bulk crystals in HSE06, plus any spin–orbit shift from r²SCAN in VASP, lined up by the atoms' potentials in each slab's middle, and followed to the interface along any field there.", "check_against_measurements": {"summary": "The barriers were compared with published measurements on 249 pairs, whatever face was measured and with a pair's two barriers related by its measured gap, and were 0.45 eV off for electrons and 0.53 for holes (root mean square), with the largest misses on wide gaps. Their differences between two substrates under one metal beat predicting none, though for electrons only narrowly without the gaps of over 5 eV, but those between two metals on one substrate didn't: they were 0.44 eV off against 0.38, though 70% of those measured at 0.2 eV or more had the right sign. The works were compared with those of 62 pairs, mostly from liquid drops on ceramics or glass and then raised by 28% (the median by which the solid metals' calculated surface energies exceed their liquids' measured surface tensions), and were 0.76 J/m² too high on average, most of all on nitrides, SiC and diamond, and their differences were worse than predicting none (1.04 against 0.54 J/m²). The dipole is unchecked. Where two metals' barriers were calculated to differ by 0.65 eV or more, the measured difference was typically a third of that, so a ranking of metals is the calculation's, and may not hold in real contacts. The 25 electron barriers that were calculated at 0.6 eV or less, with 1.5 eV or more for holes, were 0.5 eV too low on average. About a fifth of the library was added after this comparison: most of its magnets, ordered alloys and semimetals, every crystal of over 24 atoms, and those with Pr, Nd or a noble gas. Eleven electron barriers with those metals, seven of them Cr's, were then 0.77 eV off, or 0.43 without Cr on BN, which was 2.2 eV too low. Three more were stopped unfinished.", "properties": {"electron barrier": {"bar": "missed, with an error in a change of substrate of 0.63 eV, against a bar of 0.40 and 1.31 for predicting no change", "least_change_taken_as_resolved": "0.65 eV"}, "hole barrier": {"bar": "missed, with an error in a change of substrate of 0.80 eV, against a bar of 0.40 and 1.71 for predicting no change", "least_change_taken_as_resolved": "0.8 eV"}}, "failed": {"a barrier's change between two metals on one substrate": "an error of 0.44 eV, against a bar of 0.40 and 0.38 for predicting no change", "work of separation": "an error in a change of 1.04 J/m², against a bar of 0.45 and 0.54 for predicting no change"}}, "warnings": ["Nothing tests how far the two crystals would react in time, or whether this interface could be grown. Other faces, endings or oxygen contents can give very different values."], "caution": "Some of these results are doubtful; see the notes after them.", "substrate": {"formula": "CdS", "space_group": "P6_3mc", "lattice_lengths_A": [4.149, 4.149, 6.761], "face": "(10-10)", "cells_in_the_ending": 1, "outer_planes_before_relaxing": "CdS, CdS at 1.2 Å", "on_the_relaxed_bare_face": "each element's outermost atom lies at a depth of 0.0 Å for S and 0.8 Å for Cd", "hse06_gap_eV": 2.19, "r2scan_rvv10_gap_without_spin_orbit_coupling_eV": 1.59, "spin_orbit_coupling_included": true, "bare_ionisation_energy_eV": 6.74, "bare_electron_affinity_eV": 4.55}, "film": {"formula": "W", "space_group": "Im-3m", "lattice_lengths_A": [3.159, 3.159, 3.159], "face": "(110)", "cells_in_the_ending": 1, "outer_planes_before_relaxing": "W, W at 2.2 Å", "note": "The lattice lengths are the unstrained crystal's, and the bare levels the strained film's.", "bare_work_function_eV": 5.02}, "fit": "8 cells of W(110) on 2 of CdS(10-10), with [3-31] along [0001], in 56.1 Å² and 96 atoms; the film is strained by +2.4% and −2.9% in the plane and +0.4% along its normal", "values": {"electron_barrier_eV": 0.02, "hole_barrier_eV": 2.18, "work_of_separation_J_per_m2": 1.93, "shortest_distance_across_A": 2.42, "interface_dipole_eV": 0.46}, "standard_errors": {"electron_barrier_eV": 0.2, "hole_barrier_eV": 0.2, "interface_dipole_eV": 0.2}, "definitions": {"electron_barrier_eV": "The substrate's conduction edge less the Fermi level.", "hole_barrier_eV": "The Fermi level less the substrate's valence edge.", "work_of_separation_J_per_m2": "The energy to part the interface into two relaxed slabs, with the film still strained.", "shortest_distance_across_A": "The shortest distance between an atom of the substrate and one of the film.", "interface_dipole_eV": "How far joining raises the film's levels against the substrate's, from where a common vacuum level puts them.", "standard_errors": "Rough allowances for tied endings, a field in a slab, charge in r²SCAN's bands or a semimetal's gap on the k-mesh. They aren't statistical, and leave out the method's own error."}, "search": ["the learned potential PET-MAD, with D3's dispersion, relaxed 32 placings, and has a work of separation of 2.04 J/m² for this one", "CdS ends, before relaxing and in one cell of its face, in CdS, CdS at 1.2 Å"], "other_endings": [], "bonding": "shortest distance across 2.42 Å (W–S, the film's atom first); contacts within 1.17 times their covalent radii and 0.7 Å of both atoms' shortest: W–S 10.7 per nm² at 2.42–2.48 Å, W–Cd 12.5 per nm² at 2.87–3.11 Å", "structure": {"cell_A": [[0.0, 6.761, 0.0], [-8.298, 0.0, 0.0], [0.0, 0.0, 46.08]], "symbols": "Cd S Cd S Cd S Cd S Cd S Cd S Cd S Cd S Cd S Cd S Cd S Cd S Cd S Cd S Cd S Cd S Cd S Cd S Cd S Cd S Cd S Cd S Cd S Cd S W W W W W W W W W W W W W W W W W W W W W W W W W W W W W W W W W W W W W W W W W W W W W W W W", "substrate_atoms": 48, "positions_from_the_learned_potential_A": [[-2.07, 6.3, 7.46], [-2.07, 4.02, 6.71], [-4.15, 3.36, 7.95], [-4.15, 0.77, 8.1], [-8.3, 6.71, 10.52], [-8.3, 4.18, 10.42], [-2.07, 3.38, 11.64], [-2.07, 0.84, 11.64], [-2.07, 0.0, 14.04], [-2.07, 4.22, 14.04], [-4.15, 3.38, 15.24], [-4.15, 0.84, 15.24], [-0.0, 0.0, 17.63], [-0.0, 4.22, 17.63], [-2.07, 3.38, 18.83], [-2.07, 0.84, 18.83], [-2.07, 0.0, 21.23], [-2.07, 4.22, 21.23], [-4.15, 3.39, 22.35], [-4.15, 0.83, 22.39], [-8.29, 0.27, 25.3], [-8.29, 4.53, 24.46], [-1.83, 3.71, 25.92], [-2.55, 0.46, 26.47], [-6.22, 6.3, 7.46], [-6.22, 4.02, 6.71], [-8.3, 3.36, 7.95], [-8.3, 0.77, 8.1], [-4.15, 6.71, 10.52], [-4.15, 4.18, 10.42], [-6.22, 3.38, 11.64], [-6.22, 0.84, 11.64], [-6.22, 0.0, 14.04], [-6.22, 4.22, 14.04], [-8.3, 3.38, 15.24], [-8.3, 0.84, 15.24], [-4.15, 0.0, 17.63], [-4.15, 4.22, 17.63], [-6.22, 3.38, 18.83], [-6.22, 0.84, 18.83], [-6.22, 0.0, 21.23], [-6.22, 4.22, 21.23], [-8.3, 3.26, 22.29], [-0.0, 0.79, 22.66], [-4.16, 6.35, 24.47], [-4.17, 3.9, 24.81], [-6.55, 3.54, 25.94], [-5.8, 0.05, 26.49], [-5.74, 0.74, 39.37], [-4.19, 0.32, 37.21], [-5.75, 0.75, 34.98], [-4.19, 0.32, 32.74], [-5.76, 0.74, 30.51], [-4.19, 0.33, 28.28], [-6.78, 3.28, 39.37], [-5.23, 2.86, 37.21], [-6.78, 3.28, 34.98], [-5.23, 2.86, 32.74], [-6.79, 3.26, 30.48], [-5.2, 2.88, 28.37], [-7.81, 5.81, 39.37], [-6.26, 5.39, 37.21], [-7.82, 5.82, 34.98], [-6.27, 5.39, 32.73], [-7.82, 5.83, 30.49], [-6.27, 5.36, 28.33], [-0.55, 1.59, 39.37], [-7.3, 1.17, 37.21], [-0.56, 1.59, 34.98], [-7.3, 1.17, 32.73], [-0.56, 1.58, 30.47], [-7.3, 1.16, 28.13], [-1.59, 4.12, 39.37], [-0.04, 3.7, 37.21], [-1.6, 4.13, 34.98], [-0.04, 3.7, 32.73], [-1.59, 4.14, 30.49], [-0.05, 3.71, 28.3], [-2.63, 6.66, 39.37], [-1.08, 6.24, 37.21], [-2.63, 6.66, 34.98], [-1.08, 6.24, 32.73], [-2.61, 6.67, 30.51], [-1.07, 6.26, 28.21], [-3.66, 2.43, 39.37], [-2.11, 2.01, 37.21], [-3.67, 2.44, 34.98], [-2.11, 2.02, 32.73], [-3.67, 2.42, 30.52], [-2.13, 2.04, 28.3], [-4.7, 4.97, 39.37], [-3.15, 4.55, 37.21], [-4.71, 4.97, 34.98], [-3.15, 4.55, 32.74], [-4.7, 4.99, 30.52], [-3.18, 4.53, 28.37]], "relaxed_positions_A": [[-2.07, 6.3, 7.46], [-2.07, 4.02, 6.71], [-4.15, 3.36, 7.95], [-4.15, 0.77, 8.1], [-8.3, 6.71, 10.52], [-8.3, 4.18, 10.42], [-2.07, 3.38, 11.64], [-2.07, 0.84, 11.64], [-2.07, 0.0, 14.04], [-2.07, 4.22, 14.04], [-4.15, 3.38, 15.24], [-4.15, 0.84, 15.24], [0.0, 0.0, 17.63], [0.0, 4.22, 17.63], [-2.07, 3.38, 18.83], [-2.07, 0.84, 18.83], [-2.07, 0.0, 21.23], [-2.07, 4.22, 21.23], [-4.15, 3.36, 22.36], [-4.15, 0.81, 22.41], [-8.28, 0.35, 25.33], [-8.32, 4.58, 24.45], [-1.81, 3.66, 25.95], [-2.52, 0.41, 26.5], [-6.22, 6.3, 7.46], [-6.22, 4.02, 6.71], [-8.3, 3.36, 7.95], [-8.3, 0.77, 8.1], [-4.15, 6.71, 10.52], [-4.15, 4.18, 10.42], [-6.22, 3.38, 11.64], [-6.22, 0.84, 11.64], [-6.22, 0.0, 14.04], [-6.22, 4.22, 14.04], [-8.3, 3.38, 15.24], [-8.3, 0.84, 15.24], [-4.15, 0.0, 17.63], [-4.15, 4.22, 17.63], [-6.22, 3.38, 18.83], [-6.22, 0.84, 18.83], [-6.22, 0.0, 21.23], [-6.22, 4.22, 21.23], [-8.3, 3.27, 22.31], [-0.0, 0.8, 22.61], [-4.14, 6.33, 24.54], [-4.17, 3.86, 24.81], [-6.57, 3.59, 25.96], [-5.8, 0.11, 26.52], [-5.74, 0.73, 39.41], [-4.19, 0.31, 37.25], [-5.74, 0.74, 35.02], [-4.19, 0.31, 32.78], [-5.77, 0.73, 30.55], [-4.19, 0.31, 28.33], [-6.77, 3.27, 39.41], [-5.22, 2.85, 37.25], [-6.78, 3.27, 35.02], [-5.23, 2.85, 32.77], [-6.79, 3.25, 30.52], [-5.21, 2.88, 28.39], [-7.81, 5.8, 39.41], [-6.26, 5.38, 37.25], [-7.82, 5.81, 35.02], [-6.27, 5.38, 32.77], [-7.81, 5.81, 30.52], [-6.26, 5.34, 28.34], [-0.55, 1.58, 39.41], [-7.3, 1.16, 37.25], [-0.56, 1.58, 35.02], [-7.3, 1.16, 32.77], [-0.57, 1.58, 30.52], [-7.32, 1.16, 28.18], [-1.59, 4.11, 39.41], [-0.04, 3.69, 37.25], [-1.59, 4.12, 35.02], [-0.04, 3.69, 32.77], [-1.6, 4.13, 30.52], [-0.05, 3.69, 28.29], [-2.62, 6.65, 39.41], [-1.07, 6.23, 37.25], [-2.63, 6.65, 35.02], [-1.08, 6.23, 32.78], [-2.61, 6.66, 30.55], [-1.07, 6.24, 28.27], [-3.66, 2.42, 39.41], [-2.11, 2.0, 37.25], [-3.67, 2.43, 35.02], [-2.11, 2.01, 32.77], [-3.66, 2.41, 30.55], [-2.14, 2.04, 28.32], [-4.7, 4.96, 39.41], [-3.15, 4.54, 37.25], [-4.71, 4.96, 35.02], [-3.15, 4.54, 32.77], [-4.71, 4.97, 30.55], [-3.18, 4.51, 28.39]], "largest_force_eV_per_A": 0.024}, "notes_on_the_results": {"known_limit": "Against measurements of liquid metals on crystals with a gap, this method's works of separation did worse than predicting no change. They are those of ideal, clean faces, and can be many times the measured ones, above all on diamond, SiC and nitrides. ", "warnings": ["The Fermi level has reached r²SCAN's own conduction band, whose carriers hold it back, so the barriers are less sure. The edges are read just behind the relaxed atoms."]}, "run_times": ["structure search with the learned potential PET-MAD and D3 (96 atoms): 151 s on 16 vCPUs (AMD EPYC).", "r²SCAN+rVV10 potentials and edges of a bulk crystal in our DFT code (4 atoms): 5 s on 16 vCPUs (Intel Xeon).", "HSE06 band edges of a bulk crystal in our DFT code (4 atoms): 23 s on 16 vCPUs (Intel Xeon).", "r²SCAN+rVV10 relaxation of a slab in our DFT code, 3 runs (48 to 96 atoms): 45 to 348 s each on 16 vCPUs (Intel Xeon).", "r²SCAN+rVV10 single point of a slab in our DFT code, 3 runs (48 to 96 atoms): 69 to 426 s each on 16 vCPUs (Intel Xeon)."]}